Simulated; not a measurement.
{"title": "Ordered monolayers of R–SH (R = 11-hydroxyundecyl) on bare Ir(111)", "method": "Plane-wave PAW DFT in VASP 6.6.1, at 0 K with no vibrations. rev-vdW-DF2 relaxed the structures, and r²SCAN+rVV10, optB88-vdW and BEEF-vdW are single points on those. The three vdW-DFs use VASP's recommended PAW datasets at 500 eV, and r²SCAN+rVV10 harder ones at 600 eV. The single points have real-space projectors, a dipole correction and on a metal a finer mesh of k-points than the relaxations. Smearing is Gaussian, of 0.15 eV on a metal and otherwise 0.03, and energies are extrapolated to none. At each density, rigid molecules with extended chains were packed from random starts, the learned potential PET-MAD-S with D3 relaxed and varied the best of those, and DFT relaxed the lowest few. The free molecule is the lowest of up to four conformers, with its chain extended.", "known_errors": "This kind of calculation missed our marks against measured monolayers, each of which was compared at its measured density, or else at the one with the lowest energy per molecule. For 33 layers the change of work function was off by 0.5 to 0.6 eV (69 to 87%, by the functional), mostly too negative, which is about as poor as guessing one value. Only 8 of those were measured from a clean face, and there rev-vdW-DF2 was off by 0.4 eV (56%). The tilts of 22 were off by 23° (109%), mostly too large. The thicknesses of 13 were off by 18%, and the densities of 18 by 19%, both mostly too small. The energies are unchecked. A second, harder search of 55 random layers found a packing over 0.1 eV lower for 3 of them, by up to 0.3 eV (16%). It moved their changes of work function, which depend strongly on the packing, by about 0.14 eV (12%) on average, and by up to 1.6 eV. Finer k-points moved 16 layers' energies by at most 0.02 eV (0.3% on average). The layer is a perfect crystal with at most three molecules in its cell, on a flat face. So small a cell can space the heads unevenly, which overstates a layer's crowding. A real layer has disordered chains, domains and pinholes, and may rebuild the face, as thiolates do on Cu, Ag and Au by binding adatoms. The search started from the stated form of the head, with acidic protons free to move, so another form may be lower. No barrier to forming the layer, or to its falling apart, was calculated. The energies leave out the entropy that a gas loses on binding, and any solvent, so they don't by themselves say which density forms. ", "face": {"name": "bare Ir(111)", "made": "The slab was cut from the bulk crystal, with 4 atomic layers. The lowest 2 are held at the bulk's places. It keeps the lattice constants of r²SCAN+rVV10, and was relaxed again in each layer's own cell."}, "molecule": {"formula": "C₁₁H₂₄OS", "smiles": "SCCCCCCCCCCCO", "R": "11-hydroxyundecyl"}, "equation": "R–SH → RS* + ½ H₂", "notation": "* marks what is on the face, and a negative energy is downhill from the clean face and the gas. A tilt is from the face's normal, and the thickness runs from the clean face's highest atom to each molecule's highest, both other than H, and is averaged over the cell's molecules. The change of work function is that of the vacuum level over the face, against that under the slab.", "layers": [{"molecules_per_nm²": 5.24, "area_per_molecule_Å²": 19.1, "molecules_in_the_cell": 1, "k_points": "10×10", "energy_of_the_equation_per_molecule_eV": {"rev-vdW-DF2": -2.48, "r²SCAN+rVV10": -2.62, "optB88-vdW": -2.78, "BEEF-vdW": -1.82}, "energy_per_area_in_rev-vdW-DF2_eV_per_nm²": -13.0, "change_of_work_function_eV": {"rev-vdW-DF2": -2.11, "r²SCAN+rVV10": -2.11, "optB88-vdW": -2.05, "BEEF-vdW": -1.92}, "work_function_of_the_clean_slab_eV": {"rev-vdW-DF2": 5.79, "r²SCAN+rVV10": 5.64, "optB88-vdW": 5.77, "BEEF-vdW": 5.72}, "tilt_of_each_tail_degrees": [26], "thickness_Å": 15.7, "gauche_bonds_within_the_cell's_tails": 0, "each_molecule's_bonds_to_the_face_Å": ["S–Ir 2.35, S–Ir 2.36"], "packings_relaxed_with_the_potential": 53, "DFT's_other_packings_above_it_eV_per_molecule": [0.0, 0.02]}, {"molecules_per_nm²": 4.49, "area_per_molecule_Å²": 22.3, "molecules_in_the_cell": 2, "k_points": "5×9", "energy_of_the_equation_per_molecule_eV": {"rev-vdW-DF2": -2.7, "r²SCAN+rVV10": -2.87, "optB88-vdW": -3.01, "BEEF-vdW": -2.1}, "energy_per_area_in_rev-vdW-DF2_eV_per_nm²": -12.1, "change_of_work_function_eV": {"rev-vdW-DF2": -2.37, "r²SCAN+rVV10": -2.36, "optB88-vdW": -2.31, "BEEF-vdW": -2.18}, "work_function_of_the_clean_slab_eV": {"rev-vdW-DF2": 5.78, "r²SCAN+rVV10": 5.64, "optB88-vdW": 5.77, "BEEF-vdW": 5.72}, "tilt_of_each_tail_degrees": [39, 39], "thickness_Å": 13.7, "gauche_bonds_within_the_cell's_tails": 0, "each_molecule's_bonds_to_the_face_Å": ["S–Ir 2.34, S–Ir 2.34", "S–Ir 2.34, S–Ir 2.37, S–Ir 2.95"], "packings_relaxed_with_the_potential": 80, "DFT's_other_packings_above_it_eV_per_molecule": [0.1, 0.15]}, {"molecules_per_nm²": 3.93, "area_per_molecule_Å²": 25.5, "molecules_in_the_cell": 1, "k_points": "8×9", "energy_of_the_equation_per_molecule_eV": {"rev-vdW-DF2": -2.73, "r²SCAN+rVV10": -2.9, "optB88-vdW": -3.02, "BEEF-vdW": -2.14}, "energy_per_area_in_rev-vdW-DF2_eV_per_nm²": -10.7, "change_of_work_function_eV": {"rev-vdW-DF2": -2.22, "r²SCAN+rVV10": -2.21, "optB88-vdW": -2.17, "BEEF-vdW": -2.05}, "work_function_of_the_clean_slab_eV": {"rev-vdW-DF2": 5.78, "r²SCAN+rVV10": 5.63, "optB88-vdW": 5.77, "BEEF-vdW": 5.71}, "tilt_of_each_tail_degrees": [46], "thickness_Å": 12.5, "gauche_bonds_within_the_cell's_tails": 0, "each_molecule's_bonds_to_the_face_Å": ["S–Ir 2.35, S–Ir 2.35, S–Ir 2.99"], "packings_relaxed_with_the_potential": 62, "DFT's_other_packings_above_it_eV_per_molecule": [0.03, 0.07]}], "between_the_densities": {"molecules_per_nm²_with_the_lowest_energy_per_molecule": {"rev-vdW-DF2": 3.93, "r²SCAN+rVV10": 3.93, "optB88-vdW": 3.93, "BEEF-vdW": 3.93}, "one_density_is_within_0.05_eV_of_the_lowest_in_every_method": true, "energy_of_each_added_molecule_eV": {"from 3.93 to 4.49 per nm²": {"rev-vdW-DF2": -2.5, "r²SCAN+rVV10": -2.7, "optB88-vdW": -3.0, "BEEF-vdW": -1.8}, "from 4.49 to 5.24 per nm²": {"rev-vdW-DF2": -1.1, "r²SCAN+rVV10": -1.1, "optB88-vdW": -1.4, "BEEF-vdW": -0.2}}, "note": "An added molecule's energy is a small difference between two layers, which magnifies their errors several times."}, "structure_of_one_layer": {"molecules_per_nm²": 4.49, "cell_Å": [[-9.488, -2.348, 0.0], [0.0, -4.695, 0.0], [0.0, 0.0, 42.0]], "atoms_Å": ["Ir -2.71 -3.13 1.00 held", "Ir -1.36 -3.91 3.21 held", "Ir 0.01 -4.70 5.42", "Ir -8.16 -3.14 7.71", "Ir 0.00 -3.13 1.00 held", "Ir -8.13 -6.26 3.21 held", "Ir -6.78 -2.33 5.44", "Ir -5.42 -3.08 7.58", "Ir -1.36 -0.78 1.00 held", "Ir 0.00 -1.57 3.21 held", "Ir -8.13 -4.69 5.42", "Ir -6.78 -5.47 7.73", "Ir -6.78 -5.48 1.00 held", "Ir -5.42 -1.57 3.21 held", "Ir -4.07 -2.34 5.44", "Ir -2.68 -3.15 7.72", "Ir -8.13 -3.13 1.00 held", "Ir -6.78 -3.91 3.21 held", "Ir -5.43 -4.69 5.44", "Ir -4.05 -5.48 7.71", "Ir -5.42 -3.13 1.00 held", "Ir -4.07 -3.91 3.21 held", "Ir -2.72 -4.69 5.42", "Ir -1.33 -0.82 7.57", "Ir -4.07 -5.48 1.00 held", "Ir -2.71 -1.57 3.21 held", "Ir -1.37 -2.36 5.42", "Ir -0.03 -3.17 7.59", "S -3.45 -4.27 9.62", "C -2.16 -5.18 10.60", "C -1.36 -4.26 11.50", "C -0.57 -5.07 12.53", "C 0.28 -4.20 13.46", "C 0.99 -5.00 14.55", "C 1.85 -4.13 15.47", "C 2.55 -4.91 16.58", "C 3.43 -4.04 17.47", "C 4.14 -4.80 18.58", "C 5.05 -3.92 19.43", "C 5.78 -4.69 20.51", "O 6.68 -3.78 21.18", "H -2.75 -5.91 11.18", "H -1.50 -5.75 9.92", "H -2.03 -3.55 12.02", "H -0.67 -3.64 10.88", "H -1.28 -5.66 13.14", "H 0.08 -5.80 12.01", "H 1.03 -3.65 12.85", "H -0.36 -3.42 13.92", "H 1.61 -5.79 14.10", "H 0.23 -5.53 15.16", "H 1.23 -3.33 15.92", "H 2.61 -3.61 14.86", "H 3.16 -5.72 16.13", "H 1.79 -5.42 17.20", "H 4.19 -3.53 16.83", "H 2.82 -3.22 17.90", "H 4.73 -5.63 18.14", "H 3.38 -5.27 19.24", "H 4.47 -3.11 19.90", "H 5.80 -3.43 18.78", "H 6.35 -5.53 20.06", "H 5.06 -5.12 21.22", "H 7.15 -4.27 21.87", "S -7.70 -4.39 9.63", "C -6.59 -3.39 10.72", "C -5.99 -4.22 11.84", "C -5.11 -3.34 12.74", "C -4.38 -4.11 13.84", "C -3.51 -3.22 14.72", "C -2.77 -3.99 15.82", "C -1.91 -3.10 16.71", "C -1.19 -3.88 17.81", "C -0.31 -3.00 18.71", "C 0.41 -3.80 19.79", "C 1.32 -2.94 20.64", "O 2.06 -3.80 21.53", "H -5.81 -2.92 10.09", "H -7.24 -2.59 11.09", "H -5.39 -5.04 11.42", "H -6.79 -4.68 12.45", "H -4.37 -2.82 12.10", "H -5.73 -2.54 13.20", "H -5.12 -4.64 14.47", "H -3.75 -4.90 13.38", "H -4.14 -2.43 15.18", "H -2.77 -2.68 14.09", "H -2.15 -4.78 15.36", "H -3.52 -4.52 16.45", "H -2.53 -2.31 17.16", "H -1.16 -2.57 16.08", "H -1.93 -4.41 18.43", "H -0.56 -4.67 17.35", "H -0.94 -2.21 19.18", "H 0.43 -2.47 18.08", "H 1.02 -4.59 19.32", "H -0.33 -4.31 20.44", "H 0.73 -2.20 21.22", "H 2.02 -2.37 20.00", "H 2.58 -3.24 22.13"]}, "run_times": ["rev-vdW-DF2 relaxation of a molecule in VASP, with the learned potential PET-MAD-S choosing the steps, 4 runs (37 atoms): 345 to 493 s each on 32 vCPUs (AMD EPYC, Intel Xeon).", "single points of a molecule in VASP, in rev-vdW-DF2, optB88-vdW, BEEF-vdW (37 atoms): 361 s on 32 vCPUs (AMD EPYC).", "single points of a molecule in VASP, in r²SCAN+rVV10 (37 atoms): 386 s on 32 vCPUs (Intel Xeon).", "rev-vdW-DF2 relaxation of a molecule in VASP, with the learned potential PET-MAD-S choosing the steps (2 atoms): 160 s on 8 vCPUs (AMD EPYC).", "single points of a molecule in VASP, in rev-vdW-DF2, optB88-vdW, BEEF-vdW (2 atoms): 206 s on 8 vCPUs (AMD EPYC).", "single points of a molecule in VASP, in r²SCAN+rVV10 (2 atoms): 183 s on 8 vCPUs (AMD EPYC).", "search over packings with the learned potential PET-MAD-S and D3, 2 runs (48 to 52 atoms): 271 to 368 s each on 16 vCPUs (AMD EPYC, Intel Xeon).", "rev-vdW-DF2 relaxation in VASP, with the learned potential PET-MAD-S choosing the steps, 11 runs (12 to 48 atoms): 546 to 8,477 s each on 16 vCPUs (AMD EPYC, Intel Xeon).", "single points in VASP, in rev-vdW-DF2, optB88-vdW, BEEF-vdW, 5 runs (12 to 48 atoms): 1,481 to 3,554 s each on 16 vCPUs (AMD EPYC).", "single points in VASP, in r²SCAN+rVV10, 6 runs (12 to 100 atoms): 1,293 to 8,155 s each on 32 vCPUs (AMD EPYC, Intel Xeon).", "single points in VASP, in rev-vdW-DF2, with spin (48 atoms): 985 s on 16 vCPUs (AMD EPYC).", "search over packings with the learned potential PET-MAD-S and D3 (100 atoms): 559 s on 32 vCPUs (Intel Xeon).", "rev-vdW-DF2 relaxation in VASP, with the learned potential PET-MAD-S choosing the steps, 6 runs (52 to 100 atoms): 686 to 3,176 s each on 32 vCPUs (AMD EPYC, Intel Xeon).", "single points in VASP, in rev-vdW-DF2, optB88-vdW, BEEF-vdW, 3 runs (52 to 100 atoms): 1,065 to 3,667 s each on 32 vCPUs (AMD EPYC, Intel Xeon).", "single points in VASP, in rev-vdW-DF2, with spin, 2 runs (52 to 100 atoms): 417 to 1,385 s each on 32 vCPUs (AMD EPYC, Intel Xeon)."]}